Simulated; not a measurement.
{"material": "P2/c GdTaO₄(001) on P-1 HfZrO₄(001) [baddeleyite (001)]", "family": "junctions of semiconductors and insulators", "design": {"substrate": "HfZrO4", "film": "GdTaO4", "fit": 1}, "method": "One abrupt interface between two stoichiometric slabs in vacuum, at 0 K, with the film strained to the substrate. Indices are on the axes of each space group's standard setting. Each crystal was relaxed beforehand in r²SCAN+rVV10 in VASP. The learned potential PET-MAD ranked its faces and endings, and with D3 chose the arrangement, and but for magnetic metals and some other magnets set the film's thinning and inner displacements and each slab's far face, which DFT holds as they are. r²SCAN+rVV10 in our DFT code (PAW, 480 eV, dipole correction) relaxed up to 6 Å on each side of the interface, and the same atoms of each slab alone, for up to three pairs of endings. The values are those of the pair with the highest work of separation less the cost of its two cuts, which is the potential's less what the bare slabs gain in DFT. Band edges are those of the unstrained bulk crystals in HSE06, plus any spin–orbit shift from r²SCAN in VASP, lined up by the atoms' potentials in each slab's middle, and followed to the interface along any field there.", "check_against_measurements": {"summary": "The valence offsets were compared with published measurements on 103 pairs, whatever face was measured, and the conduction offsets on 40, many of them derived from measured gaps. They were 0.91 and 0.93 eV off (root mean square). Half of the valence offsets were within 0.38 eV, but 19 missed by over 1 eV, and the worst by 3.9 eV. Sorted afterwards, those with a face that is said to be made neutral by a partly filled plane, or with a warning of a field, did no better than predicting no change, and those with a gap of over 6 eV were about 1.2 eV off. The work and the dipole are unchecked. About a fifth of the library was added after this comparison: most of its magnets, ordered alloys and semimetals, every crystal of over 24 atoms, and those with Pr, Nd or a noble gas.", "properties": {"valence offset": {"bar": "missed, with a mean error in a change of 0.92 eV, against a bar of 0.35 and 1.76 for predicting no change", "least_change_taken_as_resolved": "0.95 eV"}, "conduction offset": {"bar": "missed, with a mean error in a change of 0.70 eV, against a bar of 0.35 and 1.42 for predicting no change", "least_change_taken_as_resolved": "0.95 eV"}}}, "known_limit": "Where our DFT code holds a lanthanide's 4f shell in the core, it uses pslibrary's PAW files with an added f projector. That projector was set by agreement with VASP, so a repeat in VASP isn't wholly independent.", "warnings": ["The 4f electrons of Gd are held in the core, as for a trivalent atom, by pslibrary's PAW files with an added f projector that was set by agreement with VASP.", "HfZrO₄ is a small ordered cell, which stands for a crystal whose mixed atoms are usually disordered. Its gap and band edges may differ from a random one's by a few tenths of an eV.", "Nothing tests how far the two crystals would react in time, or whether this interface could be grown. Other faces, endings or oxygen contents can give very different values."], "caution": "Some of these results are doubtful; see the notes after them.", "substrate": {"formula": "HfZrO4", "space_group": "P-1", "lattice_lengths_A": [5.118, 5.194, 5.295], "face": "(001)", "cells_in_the_ending": 1, "outer_planes_before_relaxing": "O, ZrO at 0.8 Å, HfO at 1.6 Å, O₂ at 2.5 Å (the cut goes through a plane of O₂, and leaves it partly filled, with O)", "on_the_relaxed_bare_face": "each element's outermost atom lies at a depth of 0.0 Å for O, 0.9 Å for Zr and 1.2 Å for Hf", "hse06_gap_eV": 5.37, "r2scan_rvv10_gap_without_spin_orbit_coupling_eV": 4.29, "spin_orbit_coupling_included": true, "bare_ionisation_energy_eV": 8.3, "bare_electron_affinity_eV": 2.93}, "film": {"formula": "GdTaO4", "space_group": "P2/c", "lattice_lengths_A": [5.141, 5.462, 5.326], "face": "(001)", "cells_in_the_ending": 1, "outer_planes_before_relaxing": "O, O at 0.5 Å, GdTa at 1.3 Å, O at 2.1 Å (the cut goes through a plane of O₂, and leaves it partly filled, with O)", "on_the_relaxed_bare_face": "each element's outermost atom lies at a depth of 0.0 Å for O, 1.0 Å for Gd and 1.1 Å for Ta", "note": "The lattice lengths are the unstrained crystal's, and the bare levels the strained film's.", "hse06_gap_eV": 5.6, "r2scan_rvv10_gap_without_spin_orbit_coupling_eV": 4.54, "spin_orbit_coupling_included": true, "bare_ionisation_energy_eV": 8.36, "bare_electron_affinity_eV": 2.75}, "fit": "1 cell of GdTaO₄(001) on 1 of HfZrO₄(001), with [100] along [100], in 26.6 Å² and 90 atoms; the film is strained by −0.4% and −4.9% in the plane and +2.0% along its normal", "values": {"valence_offset_eV": -0.25, "conduction_offset_eV": -0.02, "work_of_separation_J_per_m2": 2.8, "shortest_distance_across_A": 2.19, "interface_dipole_eV": -0.19, "alignment": "between types I and II, as the two conduction edges are nearly level"}, "standard_errors": {}, "definitions": {"valence_offset_eV": "The film's valence edge less the substrate's.", "conduction_offset_eV": "The film's conduction edge less the substrate's.", "work_of_separation_J_per_m2": "The energy to part the interface into two relaxed slabs, with the film still strained.", "shortest_distance_across_A": "The shortest distance between an atom of the substrate and one of the film.", "interface_dipole_eV": "How far joining raises the film's levels against the substrate's, from where a common vacuum level puts them."}, "search": ["the learned potential PET-MAD, with D3's dispersion, relaxed 32 placings of 2 pairs of endings, and has a work of separation of 2.82 J/m² for this one", "HfZrO₄ ends, before relaxing and in one cell of its face, in O, ZrO at 0.8 Å, HfO at 1.6 Å, O₂ at 2.5 Å (the cut goes through a plane of O₂, and leaves it partly filled, with O)", "GdTaO₄ ends, before relaxing and in one cell of its face, in O, O at 0.5 Å, GdTa at 1.3 Å, O at 2.1 Å (the cut goes through a plane of O₂, and leaves it partly filled, with O)", "HfZrO₄'s indices are on its ordered cell's axes, and its (001) is the (001) face of its parent baddeleyite", "the potential has no spin, and was given Y in place of Gd"], "other_endings": ["in the same DFT with HfZrO₄ ending in O, HfO at 0.8 Å, ZrO at 1.5 Å, O₂ at 2.5 Å (the cut goes through a plane of O₂, and leaves it partly filled, with O), which ranks 0.95 J/m² behind: valence offset −0.63 eV, conduction offset −0.39 eV, dipole −0.63 eV and work of separation 1.90 J/m², with a bare ionisation energy of 8.36 eV for HfZrO₄ and O–Hf nearest across (its joined cell's furthest atom, of O, moved 0.90 Å)"], "bonding": "shortest distance across 2.19 Å (O–Zr, the film's atom first); contacts within 1.17 times their covalent radii and 0.7 Å of both atoms' shortest: O–Zr 7.5 per nm² at 2.19–2.32 Å, Ta–O 3.8 per nm² at 2.30 Å, Gd–O 7.5 per nm² at 2.33–2.50 Å, O–Hf 3.8 per nm² at 2.39 Å", "structure": {"cell_A": [[5.118, 0.0, 0.0], [0.012, 5.194, 0.0], [0.0, 0.0, 53.76]], "symbols": "O O Zr Hf O O O O Hf Zr O O O O Zr Hf O O O O Hf Zr O O O O Zr Hf O O O O Hf Zr O O O O Zr Hf O O O O Hf Zr O O O O Gd Ta O O O O Gd Ta O O O O Gd Ta O O O O Gd Ta O O O O Gd Ta O O O O Gd Ta O O O O Gd Ta O O", "substrate_atoms": 48, "positions_from_the_learned_potential_A": [[2.81, 3.72, 7.26], [5.11, 1.07, 7.6], [1.57, 5.01, 8.16], [3.94, 2.48, 8.44], [0.36, 3.68, 8.92], [2.36, 1.36, 9.33], [2.75, 4.0, 9.83], [4.69, 1.72, 10.37], [1.27, 2.86, 10.74], [3.51, 0.26, 11.12], [0.07, 4.31, 11.49], [1.92, 1.36, 12.08], [2.39, 3.86, 12.39], [4.22, 0.89, 13.08], [0.84, 5.0, 13.35], [3.05, 2.41, 13.78], [4.78, 3.48, 14.06], [1.48, 1.3, 14.76], [1.98, 3.94, 14.98], [3.81, 1.76, 15.68], [0.41, 2.83, 15.96], [2.62, 0.24, 16.39], [4.36, 4.34, 16.66], [1.04, 1.37, 17.37], [1.56, 3.86, 17.59], [3.35, 0.88, 18.3], [5.09, 4.99, 18.58], [2.19, 2.4, 19.0], [3.91, 3.47, 19.28], [0.62, 1.28, 19.99], [1.12, 3.93, 20.2], [2.94, 1.75, 20.91], [4.67, 2.82, 21.18], [1.76, 0.23, 21.61], [3.5, 4.33, 21.89], [0.2, 1.36, 22.59], [0.68, 3.87, 22.85], [2.54, 0.93, 23.47], [4.22, 4.98, 23.82], [1.32, 2.37, 24.23], [2.99, 3.55, 24.61], [4.92, 1.26, 25.19], [0.23, 3.89, 25.52], [2.19, 1.58, 26.02], [3.77, 2.8, 26.48], [0.95, 0.21, 26.84], [2.54, 4.12, 27.39], [4.55, 1.34, 27.77], [3.13, 3.6, 46.5], [1.11, 1.28, 46.39], [4.77, 4.94, 45.48], [2.21, 2.42, 45.44], [3.55, 1.32, 44.69], [0.89, 3.4, 44.39], [3.35, 3.84, 43.87], [0.92, 0.73, 43.68], [4.6, 2.26, 42.8], [2.05, 4.71, 42.78], [3.2, 0.7, 41.95], [0.71, 3.89, 41.62], [3.1, 3.37, 41.28], [0.6, 1.37, 40.94], [4.33, 4.97, 40.12], [1.77, 2.55, 40.12], [2.94, 1.37, 39.29], [0.44, 3.3, 38.89], [2.8, 3.9, 38.65], [0.29, 0.64, 38.24], [4.02, 2.23, 37.42], [1.47, 4.65, 37.42], [2.62, 0.64, 36.59], [0.13, 3.89, 36.19], [2.49, 3.3, 35.95], [5.1, 1.37, 35.54], [3.72, 4.97, 34.72], [1.15, 2.55, 34.72], [2.32, 1.37, 33.9], [4.94, 3.35, 33.53], [2.2, 3.89, 33.23], [4.86, 0.68, 32.93], [3.44, 2.27, 32.07], [0.89, 4.72, 32.04], [2.13, 0.63, 31.23], [4.74, 3.85, 30.87], [2.05, 3.31, 30.39], [4.65, 1.35, 30.37], [3.37, 5.01, 29.34], [0.64, 2.46, 29.37], [1.81, 1.21, 28.6], [5.04, 3.82, 28.19]], "relaxed_positions_A": [[2.81, 3.72, 7.26], [5.11, 1.07, 7.6], [1.57, 5.01, 8.16], [3.94, 2.48, 8.44], [0.36, 3.68, 8.92], [2.36, 1.36, 9.33], [2.75, 4.0, 9.83], [4.69, 1.72, 10.37], [1.27, 2.86, 10.74], [3.51, 0.26, 11.12], [0.07, 4.31, 11.49], [1.92, 1.36, 12.08], [2.39, 3.86, 12.39], [4.22, 0.89, 13.08], [0.84, 5.0, 13.35], [3.05, 2.41, 13.78], [4.78, 3.48, 14.06], [1.48, 1.3, 14.76], [1.98, 3.94, 14.98], [3.81, 1.76, 15.68], [0.41, 2.83, 15.96], [2.62, 0.24, 16.39], [4.36, 4.34, 16.66], [1.04, 1.37, 17.37], [1.56, 3.86, 17.59], [3.35, 0.88, 18.3], [5.09, 4.99, 18.58], [2.19, 2.4, 19.0], [3.91, 3.47, 19.28], [0.62, 1.28, 19.99], [1.12, 3.93, 20.2], [2.94, 1.75, 20.91], [4.67, 2.82, 21.18], [1.76, 0.23, 21.61], [3.5, 4.33, 21.89], [0.19, 1.36, 22.59], [0.69, 3.86, 22.85], [2.53, 0.92, 23.47], [4.22, 4.98, 23.82], [1.33, 2.37, 24.23], [3.0, 3.54, 24.6], [4.92, 1.26, 25.19], [0.23, 3.89, 25.51], [2.19, 1.58, 26.02], [3.77, 2.8, 26.47], [0.94, 0.22, 26.84], [2.54, 4.13, 27.36], [4.55, 1.35, 27.77], [3.14, 3.62, 46.57], [1.12, 1.3, 46.46], [4.78, 4.96, 45.55], [2.21, 2.43, 45.51], [3.56, 1.34, 44.76], [0.9, 3.42, 44.46], [3.36, 3.86, 43.94], [0.93, 0.75, 43.75], [4.61, 2.28, 42.86], [2.06, 4.73, 42.85], [3.2, 0.72, 42.02], [0.71, 3.91, 41.68], [3.1, 3.38, 41.35], [0.61, 1.38, 41.01], [4.34, 4.99, 40.18], [1.77, 2.57, 40.18], [2.94, 1.39, 39.36], [0.44, 3.32, 38.95], [2.8, 3.91, 38.72], [0.29, 0.65, 38.31], [4.02, 2.25, 37.49], [1.47, 4.67, 37.48], [2.63, 0.66, 36.66], [0.13, 3.91, 36.26], [2.49, 3.32, 36.02], [5.11, 1.38, 35.61], [3.72, 4.99, 34.79], [1.15, 2.57, 34.79], [2.32, 1.39, 33.96], [4.95, 3.35, 33.58], [2.2, 3.91, 33.28], [4.87, 0.69, 32.97], [3.44, 2.29, 32.1], [0.89, 4.72, 32.08], [2.12, 0.62, 31.25], [4.75, 3.86, 30.9], [2.05, 3.29, 30.4], [4.66, 1.36, 30.38], [3.36, 5.01, 29.35], [0.64, 2.47, 29.38], [1.8, 1.23, 28.59], [5.05, 3.83, 28.2]], "largest_force_eV_per_A": 0.026}, "notes_on_the_results": {"warnings": ["HfZrO₄'s bare levels, and so the dipole, are those of its partly filled plane, and may be far from a real surface's. So may the line-up, where the crystals hardly bond.", "In the slab of GdTaO₄, the elements' potentials have shifted from the bulk's by amounts that differ by 0.31 eV, and their mean places its edges.", "GdTaO₄'s bare levels, and so the dipole, are those of its partly filled plane, and may be far from a real surface's. So may the line-up, where the crystals hardly bond."]}, "run_times": ["structure search with the learned potential PET-MAD and D3 (90 atoms): 214 s on 16 vCPUs (AMD EPYC).", "r²SCAN+rVV10 potentials and edges of a bulk crystal in our DFT code (12 atoms): 6 s on 16 vCPUs (AMD EPYC).", "HSE06 band edges of a bulk crystal in our DFT code (12 atoms): 9 s on 16 vCPUs (AMD EPYC).", "r²SCAN+rVV10 potentials and edges of a bulk crystal in our DFT code (12 atoms): 5 s on 16 vCPUs (AMD EPYC).", "HSE06 band edges of a bulk crystal in our DFT code (12 atoms): 31 s on 16 vCPUs (AMD EPYC).", "r²SCAN+rVV10 relaxation of a slab in our DFT code, 3 runs (42 to 90 atoms): 120 to 880 s each on 16 vCPUs (Intel Xeon).", "r²SCAN+rVV10 single point of a slab in our DFT code, 3 runs (42 to 90 atoms): 41 to 269 s each on 16 vCPUs (Intel Xeon).", "r²SCAN+rVV10 relaxation of a slab in our DFT code, 2 runs (48 atoms): 94 to 257 s each on 16 vCPUs (Intel Xeon).", "r²SCAN+rVV10 single point of a slab in our DFT code, 2 runs (48 atoms): 17 to 26 s each on 16 vCPUs (AMD EPYC, Intel Xeon)."]}